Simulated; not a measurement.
{"series": "Thermal ALD on tetragonal WSi₂(112) with SiH3Cl", "what_changes": "the metal's precursor", "about": "These values are gathered from the members' own records, and the series may have further members that aren't given here. A pair of members is compared in the methods that have both. The methods disagree on it if two put it in opposite orders, each by more than any stated margin, and it's otherwise too close to tell if one is within that margin. Signs are counted likewise. A percentage is null where the mean size is within the margin. Agreement between methods doesn't show that they're right.", "quantities": [{"quantity": "the lowest temperature at which the film grows, limited or not, in K", "methods_and_checks": ["Our own mean-field simulations of thermal ALD on one face of the film, every 25 °C from 50 to 650 °C, with rate constants from plane-wave DFT: rev-vdW-DF2's structures and vibrations, and each functional's single points. Doses are 10 Pa of the precursor for 2 s and 100 Pa of each co-reactant for 10 s. optB88-vdW is close kin to rev-vdW-DF2, and RPBE has no dispersion, which can give a molecule a false barrier to landing. The model has only the film's own surface and buries free carbon only where a quantity says so, so it can miss the decomposition that ends a real window. It assumes that by-products never return, so that an uphill cycle can run, that a dose of Si or B limits itself, and that just one layer of a compound film can react in a cycle, and mixes freely. It also assumes that H and a co-reactant's own species don't crowd the precursor's, though in DFT's layers they do. Many windows rest on that, so a note gives rev-vdW-DF2's value with shared crowding where it differs. Each cycle has its own list of steps, whose choice can change a carbon-bearing precursor's growth hundreds of times, and decide whether there is any. A full layer can jam, since a step's products need their whole size in it, which can give a false lack of growth. Growth can be very sensitive to those sizes: making one residue 7% smaller cut one cycle's a hundredfold, and giving fragments that differ only in H their own sizes, in place of one, moved some onsets by over 200 K, in several functionals alike. Growth counts as the film's where it's near its composition, the precursor doesn't go on depositing with its residues, and no one foreign solid stays favoured, with over one atom a nm² of its foreign elements on the face, through all the doses (in unlimited growth, the precursor's) of the last cycle, or of most of the last ones where they swing. One usually is after some dose, so a real film may be impure. Growth doesn't count as self-limited where a longer dose of the precursor, or of a co-reactant with Al or Zn, was found to raise the deposit steeply, to several layers. All four functionals put every checked deposition from a halide, a carbonyl or RuO4 too far uphill, by about half of its enthalpy's mean size, so a lack of growth, or etching, may be false even where they agree. This model missed our pass mark against published processes (70% of each outcome right, and temperatures within 50 K, better than guessing their median and 75% in order). So did an earlier version, whose cases guided its changes. It ran at its own doses, on flat faces, and is fitted to no case, but wasn't built blind to any. Growth counted, self-limited or not, at any temperature that the paper tried, unless one foreign solid stayed favoured. The figures are rev-vdW-DF2's. Its new cases are too few for a pass. Of 6 processes that grew the metal, it grew it in 3, but all of those are just old cases with one more dose. In 6 that grew an oxide or a nitride, it grew no metal, but nothing else either. For 7 precursors, its temperatures of decomposition were a mean 219 K from the published ones (42% of the absolute temperature; +162 K with its sign), or 120 K (23%; +40 K) if their carbon can become graphite, against 85 K for guessing their median. Many of the published ones are only upper bounds, and one is disputed. On the old cases, which are no test of the changes, it grew the metal in 19 of the 24 that did (RPBE in 4, and rev-vdW-DF2 in 2 if every adsorbate crowds every other), and wrongly in 3 of the 11 that didn't. It was off by 78 K (16%; +58 K) in 18 lowest reported temperatures of growth, against 47 K for guessing, and by 267 K (50%; +255 K) in 8 of decomposition, or 126 K (24%; +37 K) with graphite, against 86 K. Temperatures outside 50 to 650 °C count as those ends, and without graphite 9 of the 15 precursors didn't decompose below 650 °C. Most of the processes that grew the metal burn the ligands of Ru, Rh or Ir, and none confirms the model's growth from a chloride, or of a silicide or an aluminide. The model also missed our pass mark on published processes for Co, Cu, Ni, Pt, W and four nitrides, with no silicide or aluminide among them. They were listed beforehand, but the model was then changed after runs on closely related cycles, and a few weren't calculated. In rev-vdW-DF2 it grew the metal in 13 of 15 that did (7 if every adsorbate crowds every other, and 4 in RPBE), though two of those were only a Cu precursor's own decomposition. The count stayed at 13 until more of nitrogen's steps were added, which made it 14, but that came after these results had been seen, so the gain is no test. It grew the metal in just 2 of 12 more that had been set aside as poorer tests. It grew a conducting nitride in 2 of 10 that did, and only from 450 °C. Of 28 that gave an oxide, another nitride or nothing, it wrongly grew the conductor in 11 (4 with that crowding), and nothing in 14. With O₂ or O₃ as the only co-reactant, all 12 processes of Co, Cu, Ni and W really gave oxides, but it gave the metal in 7. It was off by a mean 122 K (23% of the absolute temperature; +89 K with its sign) in 11 lowest reported temperatures of growth, most of all on the nitrides, against 79 K for guessing their median. In 11 temperatures of decomposition, many only bounds and none on Cu or Ni, it was off by 264 K (51%; +264 K), or 135 K (26%; +84 K) with graphite, against 66 K. Those figures count as 650 °C the 2 that didn't grow below that, and the 7 that didn't decompose (1 with graphite)."], "members": [{"member": "W((CH3)3CN)2(N(CH3)2)2", "note": "None up to 923 K in rev-vdW-DF2, r²SCAN+rVV10, optB88-vdW and RPBE. Any metal from the precursor by itself grows at this compound face's rates, though it would soon cover the face, so such growth may be false. The precursor's carbon has no sink in the model's main runs, so any that stays shuts the face, and limits the growth by assumption. A lack of deposition by the precursor alone, or a window's upper end, is therefore no sign that it's stable. In the other limit, if its carbon can also become graphite with no barrier, which may be too easy, the precursor alone first goes on depositing at 600 °C in rev-vdW-DF2. Only bare C atoms and chains become graphite, so any other fragments can jam the face, and delay that by over 100 K. Near or below the simulated amounts of N* and Si*, DFT's layers rebuild the face or react, so their saturation is unsure, and a real face may go on reacting."}, {"member": "W(C6H6)2", "note": "None up to 923 K in rev-vdW-DF2, r²SCAN+rVV10, optB88-vdW and RPBE. The cycles already deposit from 923 K in rev-vdW-DF2 (solid SiC) and 923 K in optB88-vdW (solid SiC), and only the favouring of that solid keeps this from counting. How much of it would form wasn't calculated. The precursor's carbon has no sink in the model's main runs, so any that stays shuts the face, and limits the growth by assumption. A lack of deposition by the precursor alone, or a window's upper end, is therefore no sign that it's stable. In the other limit, if its carbon can also become graphite with no barrier, which may be too easy, the precursor alone first goes on depositing at 650 °C in rev-vdW-DF2. Only bare C atoms and chains become graphite, so any other fragments can jam the face, and delay that by over 100 K. Near or below the simulated amounts of Si*, DFT's layers rebuild the face or react, so their saturation is unsure, and a real face may go on reacting."}, {"member": "W(CH3)6", "note": "None up to 923 K in rev-vdW-DF2, r²SCAN+rVV10, optB88-vdW and RPBE. The cycles already deposit from 548 K in rev-vdW-DF2 (solid SiC), 773 K in r²SCAN+rVV10 (solid C) and 573 K in optB88-vdW (solid SiC), and only the favouring of that solid keeps this from counting. How much of it would form wasn't calculated. Any metal from the precursor by itself grows at this compound face's rates, though it would soon cover the face, so such growth may be false. The precursor's carbon has no sink in the model's main runs, so any that stays shuts the face, and limits the growth by assumption. A lack of deposition by the precursor alone, or a window's upper end, is therefore no sign that it's stable. In the other limit, if its carbon can also become graphite with no barrier, which may be too easy, the precursor alone first goes on depositing at 275 °C in rev-vdW-DF2. Only bare C atoms and chains become graphite, so any other fragments can jam the face, and delay that by over 100 K. Near or below the simulated amounts of CHC* and Si*, DFT's layers rebuild the face or react, so their saturation is unsure, and a real face may go on reacting."}, {"member": "W(CO)6", "note": "None up to 923 K in r²SCAN+rVV10 and RPBE. With shared crowding, none. The cycles already deposit from 523 K in rev-vdW-DF2 (solid SiC), 548 K in r²SCAN+rVV10 (solid SiC) and 498 K in optB88-vdW (solid SiC), and only the favouring of that solid keeps this from counting. How much of it would form wasn't calculated. Any metal from the precursor by itself grows at this compound face's rates, though it would soon cover the face, so such growth may be false. The precursor's carbon has no sink in the model's main runs, so any that stays shuts the face, and limits the growth by assumption. A lack of deposition by the precursor alone, or a window's upper end, is therefore no sign that it's stable. In the other limit, if its carbon can also become graphite with no barrier, which may be too easy, the precursor alone first goes on depositing at 250 °C in rev-vdW-DF2. Only bare C atoms and chains become graphite, so any other fragments can jam the face, and delay that by over 100 K. Near or below the simulated amounts of Si*, DFT's layers rebuild the face or react, so their saturation is unsure, and a real face may go on reacting.", "rev-vdW-DF2": 673.0, "optB88-vdW": 698.0}, {"member": "WBr5", "note": "None up to 923 K in r²SCAN+rVV10, optB88-vdW and RPBE. With shared crowding, 923 K. Any metal from the precursor by itself grows at this compound face's rates, though it would soon cover the face, so such growth may be false. WBr4 (which is assumed to be as volatile as WCl4) leaves as fast as its vapour pressure in the model allows at 150 °C in rev-vdW-DF2; 200 °C in optB88-vdW. That rate is an upper bound, and the pressure can be several powers of ten off, so any etching, onset or end of growth there is unsure. Whether the film grows up to 400 °C in rev-vdW-DF2 is reversed if a metal atom can join or leave the film with one halogen, as at a kink. In rev-vdW-DF2 at 350 to 400 °C a dose converts or removes nearly all of the main solid in the one layer within reach, so with a deeper reach it might go on. Near or below the simulated amounts of Br*, Cl* and Si*, DFT's layers rebuild the face or react, so their saturation is unsure, and a real face may go on reacting.", "rev-vdW-DF2": 648.0}, {"member": "WCl5", "note": "With shared crowding, 748 K. At 350 °C rev-vdW-DF2 favours solid WCl3 after WCl5, by 0.12 eV an atom. The model keeps such atoms on top, for another dose to remove, so a real film may be less pure, or that solid. WCl4 leaves as fast as its vapour pressure in the model allows at 125 to 150 °C in rev-vdW-DF2; 75 °C in r²SCAN+rVV10; 175 to 200 °C in optB88-vdW. That rate is an upper bound, and the pressure can be several powers of ten off, so any etching, onset or end of growth there is unsure. At 275 °C in rev-vdW-DF2; 300 °C in optB88-vdW the cycles don't settle, but swing, and their mean is given. Such swings need the model's uniform layer, and may not be real. Whether the film grows up to 400 °C in rev-vdW-DF2 is reversed if a metal atom can join or leave the film with one halogen, as at a kink. In rev-vdW-DF2 at 250 to 400 °C a dose converts or removes nearly all of the main solid in the one layer within reach, so with a deeper reach it might go on. Near or below the simulated amounts of Cl* and Si*, DFT's layers rebuild the face or react, so their saturation is unsure, and a real face may go on reacting.", "rev-vdW-DF2": 548.0, "r²SCAN+rVV10": 673.0, "optB88-vdW": 573.0, "RPBE": 898.0}, {"member": "WCl6", "note": "None up to 923 K in RPBE. With shared crowding, 748 K. At 350 °C rev-vdW-DF2 favours solid WCl3 after WCl6, by 0.12 eV an atom. The model keeps such atoms on top, for another dose to remove, so a real film may be less pure, or that solid. Up to 400 °C the film is etched as WCl4 in only some functionals (325 to 400 °C in RPBE), so that may be their error. Whether the film grows up to 400 °C in rev-vdW-DF2 is reversed if a metal atom can join or leave the film with one halogen, as at a kink. In rev-vdW-DF2 at 250 to 400 °C a dose converts or removes nearly all of the main solid in the one layer within reach, so with a deeper reach it might go on. Near or below the simulated amounts of Cl* and Si*, DFT's layers rebuild the face or react, so their saturation is unsure, and a real face may go on reacting.", "rev-vdW-DF2": 573.0, "r²SCAN+rVV10": 698.0, "optB88-vdW": 598.0}, {"member": "WF6", "note": "With shared crowding, 873 K. In rev-vdW-DF2 at 375 to 400 °C a dose converts or removes nearly all of the main solid in the one layer within reach, so with a deeper reach it might go on. Near or below the simulated amounts of Cl* and F*, DFT's layers rebuild the face or react, so their saturation is unsure, and a real face may go on reacting.", "rev-vdW-DF2": 673.0, "r²SCAN+rVV10": 773.0, "optB88-vdW": 698.0, "RPBE": 923.0}, {"member": "WO2Cl2", "note": "None up to 923 K in rev-vdW-DF2, r²SCAN+rVV10, optB88-vdW and RPBE. The cycles already deposit from 848 K in rev-vdW-DF2 (solid SiO2) and 848 K in optB88-vdW (solid SiO2), and only the favouring of that solid keeps this from counting. How much of it would form wasn't calculated. SiO leaves as fast as its vapour pressure in the model allows at 550 to 650 °C in rev-vdW-DF2; 550 to 650 °C in optB88-vdW; 425 to 500 °C in RPBE. That rate is an upper bound, and the pressure can be several powers of ten off, so any etching, onset or end of growth there is unsure. In rev-vdW-DF2 WO2Cl2's dose is over 10,000 times its vapour pressure at 50 °C, so it would probably just condense there. The model doesn't let it, so any growth there may be false. Near or below the simulated amounts of O* and Si*, DFT's layers rebuild the face or react, so their saturation is unsure, and a real face may go on reacting."}, {"member": "WOCl4", "note": "None up to 923 K in r²SCAN+rVV10 and optB88-vdW. With shared crowding, 798 K. The cycles already deposit from 848 K in rev-vdW-DF2 (solid SiO2), 848 K in optB88-vdW (solid SiO2) and 698 K in RPBE (solid SiO2), and only the favouring of that solid keeps this from counting. How much of it would form wasn't calculated. SiO or WOCl3 leaves as fast as its vapour pressure in the model allows at 550 to 625 °C in rev-vdW-DF2; 150 to 175 and 550 to 650 °C in optB88-vdW; 425 to 475 °C in RPBE. That rate is an upper bound, and the pressure can be several powers of ten off, so any etching, onset or end of growth there is unsure. Near or below the simulated amounts of O* and Si*, DFT's layers rebuild the face or react, so their saturation is unsure, and a real face may go on reacting.", "rev-vdW-DF2": 898.0, "RPBE": 898.0}, {"member": "WOF4", "note": "None up to 923 K in r²SCAN+rVV10, optB88-vdW and RPBE. With shared crowding, 873 K. The cycles already deposit from 848 K in rev-vdW-DF2 (solid SiO2) and 523 K in optB88-vdW (solid SiO2), and only the favouring of that solid keeps this from counting. How much of it would form wasn't calculated. SiO leaves as fast as its vapour pressure in the model allows at 550 to 625 °C in rev-vdW-DF2; 550 to 650 °C in optB88-vdW. That rate is an upper bound, and the pressure can be several powers of ten off, so any etching, onset or end of growth there is unsure. Near or below the simulated amounts of Cl*, F*, O* and Si*, DFT's layers rebuild the face or react, so their saturation is unsure, and a real face may go on reacting.", "rev-vdW-DF2": 898.0}], "agreement": {"margin": 25.0, "all methods but RPBE": {"on_each_member's_sign": {"agree": 4, "disagree": 0}, "on_each_pair's_order": {"agree": 4, "disagree": 0, "too_close_to_tell": 2}}, "all methods": {"on_each_member's_sign": {"agree": 5, "disagree": 0}, "on_each_pair's_order": {"agree": 3, "disagree": 0, "too_close_to_tell": 5}}, "optB88-vdW against rev-vdW-DF2": {"on_each_member's_sign": {"agree": 4, "disagree": 0}, "on_each_pair's_order": {"agree": 4, "disagree": 0, "too_close_to_tell": 2}, "mean_difference": 25.0, "mean_absolute_difference_as_percent_of_the_mean_size": 4.1, "mean_absolute_difference_in_changes_between_members_as_percent_of_their_mean_size": 0.0}, "r²SCAN+rVV10 against rev-vdW-DF2": {"on_each_member's_sign": {"agree": 3, "disagree": 0}, "on_each_pair's_order": {"agree": 2, "disagree": 0, "too_close_to_tell": 1}, "mean_difference": 117.0, "mean_absolute_difference_as_percent_of_the_mean_size": 19.5, "mean_absolute_difference_in_changes_between_members_as_percent_of_their_mean_size": 20.0}, "RPBE against rev-vdW-DF2": {"on_each_member's_sign": {"agree": 3, "disagree": 0}, "on_each_pair's_order": {"agree": 0, "disagree": 0, "too_close_to_tell": 3}, "mean_difference": 200.0, "mean_absolute_difference_as_percent_of_the_mean_size": 28.3, "mean_absolute_difference_in_changes_between_members_as_percent_of_their_mean_size": 100.0}}}, {"quantity": "the lowest temperature at which the precursor by itself goes on depositing its metal, or a carbide, nitride, oxide or phosphide of it, in K", "methods_and_checks": ["Our own mean-field simulations of thermal ALD on one face of the film, every 25 °C from 50 to 650 °C, with rate constants from plane-wave DFT: rev-vdW-DF2's structures and vibrations, and each functional's single points. Doses are 10 Pa of the precursor for 2 s and 100 Pa of each co-reactant for 10 s. optB88-vdW is close kin to rev-vdW-DF2, and RPBE has no dispersion, which can give a molecule a false barrier to landing. The model has only the film's own surface and buries free carbon only where a quantity says so, so it can miss the decomposition that ends a real window. It assumes that by-products never return, so that an uphill cycle can run, that a dose of Si or B limits itself, and that just one layer of a compound film can react in a cycle, and mixes freely. It also assumes that H and a co-reactant's own species don't crowd the precursor's, though in DFT's layers they do. Many windows rest on that, so a note gives rev-vdW-DF2's value with shared crowding where it differs. Each cycle has its own list of steps, whose choice can change a carbon-bearing precursor's growth hundreds of times, and decide whether there is any. A full layer can jam, since a step's products need their whole size in it, which can give a false lack of growth. Growth can be very sensitive to those sizes: making one residue 7% smaller cut one cycle's a hundredfold, and giving fragments that differ only in H their own sizes, in place of one, moved some onsets by over 200 K, in several functionals alike. Growth counts as the film's where it's near its composition, the precursor doesn't go on depositing with its residues, and no one foreign solid stays favoured, with over one atom a nm² of its foreign elements on the face, through all the doses (in unlimited growth, the precursor's) of the last cycle, or of most of the last ones where they swing. One usually is after some dose, so a real film may be impure. Growth doesn't count as self-limited where a longer dose of the precursor, or of a co-reactant with Al or Zn, was found to raise the deposit steeply, to several layers. All four functionals put every checked deposition from a halide, a carbonyl or RuO4 too far uphill, by about half of its enthalpy's mean size, so a lack of growth, or etching, may be false even where they agree. This model missed our pass mark against published processes (70% of each outcome right, and temperatures within 50 K, better than guessing their median and 75% in order). So did an earlier version, whose cases guided its changes. It ran at its own doses, on flat faces, and is fitted to no case, but wasn't built blind to any. Growth counted, self-limited or not, at any temperature that the paper tried, unless one foreign solid stayed favoured. The figures are rev-vdW-DF2's. Its new cases are too few for a pass. Of 6 processes that grew the metal, it grew it in 3, but all of those are just old cases with one more dose. In 6 that grew an oxide or a nitride, it grew no metal, but nothing else either. For 7 precursors, its temperatures of decomposition were a mean 219 K from the published ones (42% of the absolute temperature; +162 K with its sign), or 120 K (23%; +40 K) if their carbon can become graphite, against 85 K for guessing their median. Many of the published ones are only upper bounds, and one is disputed. On the old cases, which are no test of the changes, it grew the metal in 19 of the 24 that did (RPBE in 4, and rev-vdW-DF2 in 2 if every adsorbate crowds every other), and wrongly in 3 of the 11 that didn't. It was off by 78 K (16%; +58 K) in 18 lowest reported temperatures of growth, against 47 K for guessing, and by 267 K (50%; +255 K) in 8 of decomposition, or 126 K (24%; +37 K) with graphite, against 86 K. Temperatures outside 50 to 650 °C count as those ends, and without graphite 9 of the 15 precursors didn't decompose below 650 °C. Most of the processes that grew the metal burn the ligands of Ru, Rh or Ir, and none confirms the model's growth from a chloride, or of a silicide or an aluminide. The model also missed our pass mark on published processes for Co, Cu, Ni, Pt, W and four nitrides, with no silicide or aluminide among them. They were listed beforehand, but the model was then changed after runs on closely related cycles, and a few weren't calculated. In rev-vdW-DF2 it grew the metal in 13 of 15 that did (7 if every adsorbate crowds every other, and 4 in RPBE), though two of those were only a Cu precursor's own decomposition. The count stayed at 13 until more of nitrogen's steps were added, which made it 14, but that came after these results had been seen, so the gain is no test. It grew the metal in just 2 of 12 more that had been set aside as poorer tests. It grew a conducting nitride in 2 of 10 that did, and only from 450 °C. Of 28 that gave an oxide, another nitride or nothing, it wrongly grew the conductor in 11 (4 with that crowding), and nothing in 14. With O₂ or O₃ as the only co-reactant, all 12 processes of Co, Cu, Ni and W really gave oxides, but it gave the metal in 7. It was off by a mean 122 K (23% of the absolute temperature; +89 K with its sign) in 11 lowest reported temperatures of growth, most of all on the nitrides, against 79 K for guessing their median. In 11 temperatures of decomposition, many only bounds and none on Cu or Ni, it was off by 264 K (51%; +264 K), or 135 K (26%; +84 K) with graphite, against 66 K. Those figures count as 650 °C the 2 that didn't grow below that, and the 7 that didn't decompose (1 with graphite)."], "members": [{"member": "W((CH3)3CN)2(N(CH3)2)2", "note": "No temperature can be given in RPBE. Any metal from the precursor by itself grows at this compound face's rates, though it would soon cover the face, so such growth may be false. The precursor's carbon has no sink in the model's main runs, so any that stays shuts the face, and limits the growth by assumption. A lack of deposition by the precursor alone, or a window's upper end, is therefore no sign that it's stable. In the other limit, if its carbon can also become graphite with no barrier, which may be too easy, the precursor alone first goes on depositing at 600 °C in rev-vdW-DF2. Only bare C atoms and chains become graphite, so any other fragments can jam the face, and delay that by over 100 K. Near or below the simulated amounts of N*, DFT's layers rebuild the face or react, so their saturation is unsure, and a real face may go on reacting.", "rev-vdW-DF2": 873.0, "r²SCAN+rVV10": 873.0, "optB88-vdW": 873.0}, {"member": "W(C6H6)2", "note": "No temperature can be given in rev-vdW-DF2, r²SCAN+rVV10, optB88-vdW and RPBE. The precursor's carbon has no sink in the model's main runs, so any that stays shuts the face, and limits the growth by assumption. A lack of deposition by the precursor alone, or a window's upper end, is therefore no sign that it's stable. In the other limit, if its carbon can also become graphite with no barrier, which may be too easy, the precursor alone first goes on depositing at 650 °C in rev-vdW-DF2. Only bare C atoms and chains become graphite, so any other fragments can jam the face, and delay that by over 100 K."}, {"member": "W(CH3)6", "note": "No temperature can be given in RPBE. With shared crowding, 573 K. Any metal from the precursor by itself grows at this compound face's rates, though it would soon cover the face, so such growth may be false. The precursor's carbon has no sink in the model's main runs, so any that stays shuts the face, and limits the growth by assumption. A lack of deposition by the precursor alone, or a window's upper end, is therefore no sign that it's stable. In the other limit, if its carbon can also become graphite with no barrier, which may be too easy, the precursor alone first goes on depositing at 275 °C in rev-vdW-DF2. Only bare C atoms and chains become graphite, so any other fragments can jam the face, and delay that by over 100 K. Near or below the simulated amounts of CHC*, DFT's layers rebuild the face or react, so their saturation is unsure, and a real face may go on reacting.", "rev-vdW-DF2": 548.0, "r²SCAN+rVV10": 523.0, "optB88-vdW": 573.0}, {"member": "W(CO)6", "note": "No temperature can be given in RPBE. Any metal from the precursor by itself grows at this compound face's rates, though it would soon cover the face, so such growth may be false. The precursor's carbon has no sink in the model's main runs, so any that stays shuts the face, and limits the growth by assumption. A lack of deposition by the precursor alone, or a window's upper end, is therefore no sign that it's stable. In the other limit, if its carbon can also become graphite with no barrier, which may be too easy, the precursor alone first goes on depositing at 250 °C in rev-vdW-DF2. Only bare C atoms and chains become graphite, so any other fragments can jam the face, and delay that by over 100 K.", "rev-vdW-DF2": 523.0, "r²SCAN+rVV10": 573.0, "optB88-vdW": 523.0}, {"member": "WBr5", "note": "None up to 923 K in r²SCAN+rVV10 and optB88-vdW. Any metal from the precursor by itself grows at this compound face's rates, though it would soon cover the face, so such growth may be false. WBr4 (which is assumed to be as volatile as WCl4) leaves as fast as its vapour pressure in the model allows at 150 °C in rev-vdW-DF2; 200 °C in optB88-vdW. That rate is an upper bound, and the pressure can be several powers of ten off, so any etching, onset or end of growth there is unsure. Near or below the simulated amounts of Br*, DFT's layers rebuild the face or react, so their saturation is unsure, and a real face may go on reacting.", "rev-vdW-DF2": 923.0, "RPBE": 623.0}, {"member": "WCl5", "note": "None up to 923 K in rev-vdW-DF2, r²SCAN+rVV10, optB88-vdW and RPBE. WCl4 leaves as fast as its vapour pressure in the model allows at 125 °C in rev-vdW-DF2; 75 °C in r²SCAN+rVV10. That rate is an upper bound, and the pressure can be several powers of ten off, so any etching, onset or end of growth there is unsure. Near or below the simulated amounts of Cl*, DFT's layers rebuild the face or react, so their saturation is unsure, and a real face may go on reacting."}, {"member": "WCl6", "note": "None up to 923 K in rev-vdW-DF2, r²SCAN+rVV10, optB88-vdW and RPBE. Near or below the simulated amounts of Cl*, DFT's layers rebuild the face or react, so their saturation is unsure, and a real face may go on reacting."}, {"member": "WF6", "note": "None up to 923 K in rev-vdW-DF2, r²SCAN+rVV10, optB88-vdW and RPBE. Near or below the simulated amounts of F*, DFT's layers rebuild the face or react, so their saturation is unsure, and a real face may go on reacting."}, {"member": "WO2Cl2", "note": "None up to 923 K in rev-vdW-DF2, r²SCAN+rVV10, optB88-vdW and RPBE. SiO leaves as fast as its vapour pressure in the model allows at 550 °C in rev-vdW-DF2; 425 °C in RPBE. That rate is an upper bound, and the pressure can be several powers of ten off, so any etching, onset or end of growth there is unsure. In rev-vdW-DF2 WO2Cl2's dose is over 10,000 times its vapour pressure at 50 °C, so it would probably just condense there. The model doesn't let it, so any growth there may be false. Near or below the simulated amounts of O*, DFT's layers rebuild the face or react, so their saturation is unsure, and a real face may go on reacting."}, {"member": "WOCl4", "note": "None up to 923 K in rev-vdW-DF2, r²SCAN+rVV10, optB88-vdW and RPBE. WOCl3 leaves as fast as its vapour pressure in the model allows at 150 °C in optB88-vdW. That rate is an upper bound, and the pressure can be several powers of ten off, so any etching, onset or end of growth there is unsure. Near or below the simulated amounts of O*, DFT's layers rebuild the face or react, so their saturation is unsure, and a real face may go on reacting."}, {"member": "WOF4", "note": "None up to 923 K in rev-vdW-DF2, r²SCAN+rVV10, optB88-vdW and RPBE. Near or below the simulated amounts of F* and O*, DFT's layers rebuild the face or react, so their saturation is unsure, and a real face may go on reacting."}], "agreement": {"margin": 25.0, "all methods but RPBE": {"on_each_member's_sign": {"agree": 3, "disagree": 0}, "on_each_pair's_order": {"agree": 2, "disagree": 1}}, "all methods": {"on_each_member's_sign": {"agree": 4, "disagree": 0}, "on_each_pair's_order": {"agree": 2, "disagree": 1}}, "r²SCAN+rVV10 against rev-vdW-DF2": {"on_each_member's_sign": {"agree": 3, "disagree": 0}, "on_each_pair's_order": {"agree": 2, "disagree": 0, "too_close_to_tell": 1}, "mean_difference": 8.33, "mean_absolute_difference_as_percent_of_the_mean_size": 3.9, "mean_absolute_difference_in_changes_between_members_as_percent_of_their_mean_size": 21.4}, "optB88-vdW against rev-vdW-DF2": {"on_each_member's_sign": {"agree": 3, "disagree": 0}, "on_each_pair's_order": {"agree": 2, "disagree": 0, "too_close_to_tell": 1}, "mean_difference": 8.33, "mean_absolute_difference_as_percent_of_the_mean_size": 1.3, "mean_absolute_difference_in_changes_between_members_as_percent_of_their_mean_size": 7.1}}}, {"quantity": "the lowest temperature at which one dose of the precursor by itself leaves a C atom a nm² in broken ligands, in K", "methods_and_checks": ["Our own mean-field simulations of thermal ALD on one face of the film, every 25 °C from 50 to 650 °C, with rate constants from plane-wave DFT: rev-vdW-DF2's structures and vibrations, and each functional's single points. Doses are 10 Pa of the precursor for 2 s and 100 Pa of each co-reactant for 10 s. optB88-vdW is close kin to rev-vdW-DF2, and RPBE has no dispersion, which can give a molecule a false barrier to landing. The model has only the film's own surface and buries free carbon only where a quantity says so, so it can miss the decomposition that ends a real window. It assumes that by-products never return, so that an uphill cycle can run, that a dose of Si or B limits itself, and that just one layer of a compound film can react in a cycle, and mixes freely. It also assumes that H and a co-reactant's own species don't crowd the precursor's, though in DFT's layers they do. Many windows rest on that, so a note gives rev-vdW-DF2's value with shared crowding where it differs. Each cycle has its own list of steps, whose choice can change a carbon-bearing precursor's growth hundreds of times, and decide whether there is any. A full layer can jam, since a step's products need their whole size in it, which can give a false lack of growth. Growth can be very sensitive to those sizes: making one residue 7% smaller cut one cycle's a hundredfold, and giving fragments that differ only in H their own sizes, in place of one, moved some onsets by over 200 K, in several functionals alike. Growth counts as the film's where it's near its composition, the precursor doesn't go on depositing with its residues, and no one foreign solid stays favoured, with over one atom a nm² of its foreign elements on the face, through all the doses (in unlimited growth, the precursor's) of the last cycle, or of most of the last ones where they swing. One usually is after some dose, so a real film may be impure. Growth doesn't count as self-limited where a longer dose of the precursor, or of a co-reactant with Al or Zn, was found to raise the deposit steeply, to several layers. All four functionals put every checked deposition from a halide, a carbonyl or RuO4 too far uphill, by about half of its enthalpy's mean size, so a lack of growth, or etching, may be false even where they agree. This model missed our pass mark against published processes (70% of each outcome right, and temperatures within 50 K, better than guessing their median and 75% in order). So did an earlier version, whose cases guided its changes. It ran at its own doses, on flat faces, and is fitted to no case, but wasn't built blind to any. Growth counted, self-limited or not, at any temperature that the paper tried, unless one foreign solid stayed favoured. The figures are rev-vdW-DF2's. Its new cases are too few for a pass. Of 6 processes that grew the metal, it grew it in 3, but all of those are just old cases with one more dose. In 6 that grew an oxide or a nitride, it grew no metal, but nothing else either. For 7 precursors, its temperatures of decomposition were a mean 219 K from the published ones (42% of the absolute temperature; +162 K with its sign), or 120 K (23%; +40 K) if their carbon can become graphite, against 85 K for guessing their median. Many of the published ones are only upper bounds, and one is disputed. On the old cases, which are no test of the changes, it grew the metal in 19 of the 24 that did (RPBE in 4, and rev-vdW-DF2 in 2 if every adsorbate crowds every other), and wrongly in 3 of the 11 that didn't. It was off by 78 K (16%; +58 K) in 18 lowest reported temperatures of growth, against 47 K for guessing, and by 267 K (50%; +255 K) in 8 of decomposition, or 126 K (24%; +37 K) with graphite, against 86 K. Temperatures outside 50 to 650 °C count as those ends, and without graphite 9 of the 15 precursors didn't decompose below 650 °C. Most of the processes that grew the metal burn the ligands of Ru, Rh or Ir, and none confirms the model's growth from a chloride, or of a silicide or an aluminide. The model also missed our pass mark on published processes for Co, Cu, Ni, Pt, W and four nitrides, with no silicide or aluminide among them. They were listed beforehand, but the model was then changed after runs on closely related cycles, and a few weren't calculated. In rev-vdW-DF2 it grew the metal in 13 of 15 that did (7 if every adsorbate crowds every other, and 4 in RPBE), though two of those were only a Cu precursor's own decomposition. The count stayed at 13 until more of nitrogen's steps were added, which made it 14, but that came after these results had been seen, so the gain is no test. It grew the metal in just 2 of 12 more that had been set aside as poorer tests. It grew a conducting nitride in 2 of 10 that did, and only from 450 °C. Of 28 that gave an oxide, another nitride or nothing, it wrongly grew the conductor in 11 (4 with that crowding), and nothing in 14. With O₂ or O₃ as the only co-reactant, all 12 processes of Co, Cu, Ni and W really gave oxides, but it gave the metal in 7. It was off by a mean 122 K (23% of the absolute temperature; +89 K with its sign) in 11 lowest reported temperatures of growth, most of all on the nitrides, against 79 K for guessing their median. In 11 temperatures of decomposition, many only bounds and none on Cu or Ni, it was off by 264 K (51%; +264 K), or 135 K (26%; +84 K) with graphite, against 66 K. Those figures count as 650 °C the 2 that didn't grow below that, and the 7 that didn't decompose (1 with graphite)."], "members": [{"member": "W((CH3)3CN)2(N(CH3)2)2", "note": "None up to 923 K in RPBE. Perhaps lower in optB88-vdW. With shared crowding, 473 K. Any metal from the precursor by itself grows at this compound face's rates, though it would soon cover the face, so such growth may be false. The precursor's carbon has no sink in the model's main runs, so any that stays shuts the face, and limits the growth by assumption. A lack of deposition by the precursor alone, or a window's upper end, is therefore no sign that it's stable. In the other limit, if its carbon can also become graphite with no barrier, which may be too easy, the precursor alone first goes on depositing at 600 °C in rev-vdW-DF2. Only bare C atoms and chains become graphite, so any other fragments can jam the face, and delay that by over 100 K. Near or below the simulated amounts of N*, DFT's layers rebuild the face or react, so their saturation is unsure, and a real face may go on reacting.", "rev-vdW-DF2": 498.0, "r²SCAN+rVV10": 423.0, "optB88-vdW": 323.0}, {"member": "W(C6H6)2", "note": "None up to 923 K in RPBE. Perhaps lower in rev-vdW-DF2, r²SCAN+rVV10 and optB88-vdW. The precursor's carbon has no sink in the model's main runs, so any that stays shuts the face, and limits the growth by assumption. A lack of deposition by the precursor alone, or a window's upper end, is therefore no sign that it's stable. In the other limit, if its carbon can also become graphite with no barrier, which may be too easy, the precursor alone first goes on depositing at 650 °C in rev-vdW-DF2. Only bare C atoms and chains become graphite, so any other fragments can jam the face, and delay that by over 100 K.", "rev-vdW-DF2": 323.0, "r²SCAN+rVV10": 323.0, "optB88-vdW": 323.0}, {"member": "W(CH3)6", "note": "None up to 923 K in RPBE. With shared crowding, 673 K. Any metal from the precursor by itself grows at this compound face's rates, though it would soon cover the face, so such growth may be false. The precursor's carbon has no sink in the model's main runs, so any that stays shuts the face, and limits the growth by assumption. A lack of deposition by the precursor alone, or a window's upper end, is therefore no sign that it's stable. In the other limit, if its carbon can also become graphite with no barrier, which may be too easy, the precursor alone first goes on depositing at 275 °C in rev-vdW-DF2. Only bare C atoms and chains become graphite, so any other fragments can jam the face, and delay that by over 100 K. Near or below the simulated amounts of CHC*, DFT's layers rebuild the face or react, so their saturation is unsure, and a real face may go on reacting.", "rev-vdW-DF2": 473.0, "r²SCAN+rVV10": 473.0, "optB88-vdW": 498.0}, {"member": "W(CO)6", "note": "None up to 923 K in rev-vdW-DF2, r²SCAN+rVV10, optB88-vdW and RPBE. Any metal from the precursor by itself grows at this compound face's rates, though it would soon cover the face, so such growth may be false. The precursor's carbon has no sink in the model's main runs, so any that stays shuts the face, and limits the growth by assumption. A lack of deposition by the precursor alone, or a window's upper end, is therefore no sign that it's stable. In the other limit, if its carbon can also become graphite with no barrier, which may be too easy, the precursor alone first goes on depositing at 250 °C in rev-vdW-DF2. Only bare C atoms and chains become graphite, so any other fragments can jam the face, and delay that by over 100 K."}], "agreement": {"margin": 25.0, "all methods": {"on_each_member's_sign": {"agree": 3, "disagree": 0}, "on_each_pair's_order": {"agree": 1, "disagree": 0, "too_close_to_tell": 2}}, "r²SCAN+rVV10 against rev-vdW-DF2": {"on_each_member's_sign": {"agree": 3, "disagree": 0}, "on_each_pair's_order": {"agree": 2, "disagree": 0, "too_close_to_tell": 1}, "mean_difference": -25.0, "mean_absolute_difference_as_percent_of_the_mean_size": 5.8, "mean_absolute_difference_in_changes_between_members_as_percent_of_their_mean_size": 42.9}, "optB88-vdW against rev-vdW-DF2": {"on_each_member's_sign": {"agree": 3, "disagree": 0}, "on_each_pair's_order": {"agree": 1, "disagree": 0, "too_close_to_tell": 2}, "mean_difference": -50.0, "mean_absolute_difference_as_percent_of_the_mean_size": 15.5, "mean_absolute_difference_in_changes_between_members_as_percent_of_their_mean_size": 114.3}}}, {"quantity": "the lowest temperature at which the precursor by itself goes on depositing if its carbon can also become graphite with no barrier, in K", "methods_and_checks": ["Our own mean-field simulations of thermal ALD on one face of the film, every 25 °C from 50 to 650 °C, with rate constants from plane-wave DFT: rev-vdW-DF2's structures and vibrations, and each functional's single points. Doses are 10 Pa of the precursor for 2 s and 100 Pa of each co-reactant for 10 s. optB88-vdW is close kin to rev-vdW-DF2, and RPBE has no dispersion, which can give a molecule a false barrier to landing. The model has only the film's own surface and buries free carbon only where a quantity says so, so it can miss the decomposition that ends a real window. It assumes that by-products never return, so that an uphill cycle can run, that a dose of Si or B limits itself, and that just one layer of a compound film can react in a cycle, and mixes freely. It also assumes that H and a co-reactant's own species don't crowd the precursor's, though in DFT's layers they do. Many windows rest on that, so a note gives rev-vdW-DF2's value with shared crowding where it differs. Each cycle has its own list of steps, whose choice can change a carbon-bearing precursor's growth hundreds of times, and decide whether there is any. A full layer can jam, since a step's products need their whole size in it, which can give a false lack of growth. Growth can be very sensitive to those sizes: making one residue 7% smaller cut one cycle's a hundredfold, and giving fragments that differ only in H their own sizes, in place of one, moved some onsets by over 200 K, in several functionals alike. Growth counts as the film's where it's near its composition, the precursor doesn't go on depositing with its residues, and no one foreign solid stays favoured, with over one atom a nm² of its foreign elements on the face, through all the doses (in unlimited growth, the precursor's) of the last cycle, or of most of the last ones where they swing. One usually is after some dose, so a real film may be impure. Growth doesn't count as self-limited where a longer dose of the precursor, or of a co-reactant with Al or Zn, was found to raise the deposit steeply, to several layers. All four functionals put every checked deposition from a halide, a carbonyl or RuO4 too far uphill, by about half of its enthalpy's mean size, so a lack of growth, or etching, may be false even where they agree. This model missed our pass mark against published processes (70% of each outcome right, and temperatures within 50 K, better than guessing their median and 75% in order). So did an earlier version, whose cases guided its changes. It ran at its own doses, on flat faces, and is fitted to no case, but wasn't built blind to any. Growth counted, self-limited or not, at any temperature that the paper tried, unless one foreign solid stayed favoured. The figures are rev-vdW-DF2's. Its new cases are too few for a pass. Of 6 processes that grew the metal, it grew it in 3, but all of those are just old cases with one more dose. In 6 that grew an oxide or a nitride, it grew no metal, but nothing else either. For 7 precursors, its temperatures of decomposition were a mean 219 K from the published ones (42% of the absolute temperature; +162 K with its sign), or 120 K (23%; +40 K) if their carbon can become graphite, against 85 K for guessing their median. Many of the published ones are only upper bounds, and one is disputed. On the old cases, which are no test of the changes, it grew the metal in 19 of the 24 that did (RPBE in 4, and rev-vdW-DF2 in 2 if every adsorbate crowds every other), and wrongly in 3 of the 11 that didn't. It was off by 78 K (16%; +58 K) in 18 lowest reported temperatures of growth, against 47 K for guessing, and by 267 K (50%; +255 K) in 8 of decomposition, or 126 K (24%; +37 K) with graphite, against 86 K. Temperatures outside 50 to 650 °C count as those ends, and without graphite 9 of the 15 precursors didn't decompose below 650 °C. Most of the processes that grew the metal burn the ligands of Ru, Rh or Ir, and none confirms the model's growth from a chloride, or of a silicide or an aluminide. The model also missed our pass mark on published processes for Co, Cu, Ni, Pt, W and four nitrides, with no silicide or aluminide among them. They were listed beforehand, but the model was then changed after runs on closely related cycles, and a few weren't calculated. In rev-vdW-DF2 it grew the metal in 13 of 15 that did (7 if every adsorbate crowds every other, and 4 in RPBE), though two of those were only a Cu precursor's own decomposition. The count stayed at 13 until more of nitrogen's steps were added, which made it 14, but that came after these results had been seen, so the gain is no test. It grew the metal in just 2 of 12 more that had been set aside as poorer tests. It grew a conducting nitride in 2 of 10 that did, and only from 450 °C. Of 28 that gave an oxide, another nitride or nothing, it wrongly grew the conductor in 11 (4 with that crowding), and nothing in 14. With O₂ or O₃ as the only co-reactant, all 12 processes of Co, Cu, Ni and W really gave oxides, but it gave the metal in 7. It was off by a mean 122 K (23% of the absolute temperature; +89 K with its sign) in 11 lowest reported temperatures of growth, most of all on the nitrides, against 79 K for guessing their median. In 11 temperatures of decomposition, many only bounds and none on Cu or Ni, it was off by 264 K (51%; +264 K), or 135 K (26%; +84 K) with graphite, against 66 K. Those figures count as 650 °C the 2 that didn't grow below that, and the 7 that didn't decompose (1 with graphite)."], "members": [{"member": "W((CH3)3CN)2(N(CH3)2)2", "note": "No temperature can be given in RPBE. Any metal from the precursor by itself grows at this compound face's rates, though it would soon cover the face, so such growth may be false. The precursor's carbon has no sink in the model's main runs, so any that stays shuts the face, and limits the growth by assumption. A lack of deposition by the precursor alone, or a window's upper end, is therefore no sign that it's stable. In the other limit, if its carbon can also become graphite with no barrier, which may be too easy, the precursor alone first goes on depositing at 600 °C in rev-vdW-DF2. Only bare C atoms and chains become graphite, so any other fragments can jam the face, and delay that by over 100 K. Near or below the simulated amounts of N*, DFT's layers rebuild the face or react, so their saturation is unsure, and a real face may go on reacting.", "rev-vdW-DF2": 873.0, "r²SCAN+rVV10": 873.0, "optB88-vdW": 873.0}, {"member": "W(C6H6)2", "note": "No temperature can be given in r²SCAN+rVV10, optB88-vdW and RPBE. The precursor's carbon has no sink in the model's main runs, so any that stays shuts the face, and limits the growth by assumption. A lack of deposition by the precursor alone, or a window's upper end, is therefore no sign that it's stable. In the other limit, if its carbon can also become graphite with no barrier, which may be too easy, the precursor alone first goes on depositing at 650 °C in rev-vdW-DF2. Only bare C atoms and chains become graphite, so any other fragments can jam the face, and delay that by over 100 K.", "rev-vdW-DF2": 923.0}, {"member": "W(CH3)6", "note": "No temperature can be given in RPBE. With shared crowding, 573 K. Any metal from the precursor by itself grows at this compound face's rates, though it would soon cover the face, so such growth may be false. The precursor's carbon has no sink in the model's main runs, so any that stays shuts the face, and limits the growth by assumption. A lack of deposition by the precursor alone, or a window's upper end, is therefore no sign that it's stable. In the other limit, if its carbon can also become graphite with no barrier, which may be too easy, the precursor alone first goes on depositing at 275 °C in rev-vdW-DF2. Only bare C atoms and chains become graphite, so any other fragments can jam the face, and delay that by over 100 K. Near or below the simulated amounts of CHC*, DFT's layers rebuild the face or react, so their saturation is unsure, and a real face may go on reacting.", "rev-vdW-DF2": 548.0, "r²SCAN+rVV10": 523.0, "optB88-vdW": 573.0}, {"member": "W(CO)6", "note": "No temperature can be given in RPBE. Any metal from the precursor by itself grows at this compound face's rates, though it would soon cover the face, so such growth may be false. The precursor's carbon has no sink in the model's main runs, so any that stays shuts the face, and limits the growth by assumption. A lack of deposition by the precursor alone, or a window's upper end, is therefore no sign that it's stable. In the other limit, if its carbon can also become graphite with no barrier, which may be too easy, the precursor alone first goes on depositing at 250 °C in rev-vdW-DF2. Only bare C atoms and chains become graphite, so any other fragments can jam the face, and delay that by over 100 K.", "rev-vdW-DF2": 523.0, "r²SCAN+rVV10": 573.0, "optB88-vdW": 523.0}], "agreement": {"margin": 25.0, "all methods": {"on_each_member's_sign": {"agree": 3, "disagree": 0}, "on_each_pair's_order": {"agree": 2, "disagree": 1}}, "r²SCAN+rVV10 against rev-vdW-DF2": {"on_each_member's_sign": {"agree": 3, "disagree": 0}, "on_each_pair's_order": {"agree": 2, "disagree": 0, "too_close_to_tell": 1}, "mean_difference": 8.33, "mean_absolute_difference_as_percent_of_the_mean_size": 3.9, "mean_absolute_difference_in_changes_between_members_as_percent_of_their_mean_size": 21.4}, "optB88-vdW against rev-vdW-DF2": {"on_each_member's_sign": {"agree": 3, "disagree": 0}, "on_each_pair's_order": {"agree": 2, "disagree": 0, "too_close_to_tell": 1}, "mean_difference": 8.33, "mean_absolute_difference_as_percent_of_the_mean_size": 1.3, "mean_absolute_difference_in_changes_between_members_as_percent_of_their_mean_size": 7.1}}}, {"quantity": "the width of the film's window of self-limited growth up to 400 °C, in K (25 for each temperature in it)", "methods_and_checks": ["Our own mean-field simulations of thermal ALD on one face of the film, every 25 °C from 50 to 650 °C, with rate constants from plane-wave DFT: rev-vdW-DF2's structures and vibrations, and each functional's single points. Doses are 10 Pa of the precursor for 2 s and 100 Pa of each co-reactant for 10 s. optB88-vdW is close kin to rev-vdW-DF2, and RPBE has no dispersion, which can give a molecule a false barrier to landing. The model has only the film's own surface and buries free carbon only where a quantity says so, so it can miss the decomposition that ends a real window. It assumes that by-products never return, so that an uphill cycle can run, that a dose of Si or B limits itself, and that just one layer of a compound film can react in a cycle, and mixes freely. It also assumes that H and a co-reactant's own species don't crowd the precursor's, though in DFT's layers they do. Many windows rest on that, so a note gives rev-vdW-DF2's value with shared crowding where it differs. Each cycle has its own list of steps, whose choice can change a carbon-bearing precursor's growth hundreds of times, and decide whether there is any. A full layer can jam, since a step's products need their whole size in it, which can give a false lack of growth. Growth can be very sensitive to those sizes: making one residue 7% smaller cut one cycle's a hundredfold, and giving fragments that differ only in H their own sizes, in place of one, moved some onsets by over 200 K, in several functionals alike. Growth counts as the film's where it's near its composition, the precursor doesn't go on depositing with its residues, and no one foreign solid stays favoured, with over one atom a nm² of its foreign elements on the face, through all the doses (in unlimited growth, the precursor's) of the last cycle, or of most of the last ones where they swing. One usually is after some dose, so a real film may be impure. Growth doesn't count as self-limited where a longer dose of the precursor, or of a co-reactant with Al or Zn, was found to raise the deposit steeply, to several layers. All four functionals put every checked deposition from a halide, a carbonyl or RuO4 too far uphill, by about half of its enthalpy's mean size, so a lack of growth, or etching, may be false even where they agree. This model missed our pass mark against published processes (70% of each outcome right, and temperatures within 50 K, better than guessing their median and 75% in order). So did an earlier version, whose cases guided its changes. It ran at its own doses, on flat faces, and is fitted to no case, but wasn't built blind to any. Growth counted, self-limited or not, at any temperature that the paper tried, unless one foreign solid stayed favoured. The figures are rev-vdW-DF2's. Its new cases are too few for a pass. Of 6 processes that grew the metal, it grew it in 3, but all of those are just old cases with one more dose. In 6 that grew an oxide or a nitride, it grew no metal, but nothing else either. For 7 precursors, its temperatures of decomposition were a mean 219 K from the published ones (42% of the absolute temperature; +162 K with its sign), or 120 K (23%; +40 K) if their carbon can become graphite, against 85 K for guessing their median. Many of the published ones are only upper bounds, and one is disputed. On the old cases, which are no test of the changes, it grew the metal in 19 of the 24 that did (RPBE in 4, and rev-vdW-DF2 in 2 if every adsorbate crowds every other), and wrongly in 3 of the 11 that didn't. It was off by 78 K (16%; +58 K) in 18 lowest reported temperatures of growth, against 47 K for guessing, and by 267 K (50%; +255 K) in 8 of decomposition, or 126 K (24%; +37 K) with graphite, against 86 K. Temperatures outside 50 to 650 °C count as those ends, and without graphite 9 of the 15 precursors didn't decompose below 650 °C. Most of the processes that grew the metal burn the ligands of Ru, Rh or Ir, and none confirms the model's growth from a chloride, or of a silicide or an aluminide. The model also missed our pass mark on published processes for Co, Cu, Ni, Pt, W and four nitrides, with no silicide or aluminide among them. They were listed beforehand, but the model was then changed after runs on closely related cycles, and a few weren't calculated. In rev-vdW-DF2 it grew the metal in 13 of 15 that did (7 if every adsorbate crowds every other, and 4 in RPBE), though two of those were only a Cu precursor's own decomposition. The count stayed at 13 until more of nitrogen's steps were added, which made it 14, but that came after these results had been seen, so the gain is no test. It grew the metal in just 2 of 12 more that had been set aside as poorer tests. It grew a conducting nitride in 2 of 10 that did, and only from 450 °C. Of 28 that gave an oxide, another nitride or nothing, it wrongly grew the conductor in 11 (4 with that crowding), and nothing in 14. With O₂ or O₃ as the only co-reactant, all 12 processes of Co, Cu, Ni and W really gave oxides, but it gave the metal in 7. It was off by a mean 122 K (23% of the absolute temperature; +89 K with its sign) in 11 lowest reported temperatures of growth, most of all on the nitrides, against 79 K for guessing their median. In 11 temperatures of decomposition, many only bounds and none on Cu or Ni, it was off by 264 K (51%; +264 K), or 135 K (26%; +84 K) with graphite, against 66 K. Those figures count as 650 °C the 2 that didn't grow below that, and the 7 that didn't decompose (1 with graphite)."], "members": [{"member": "W((CH3)3CN)2(N(CH3)2)2", "note": "Any metal from the precursor by itself grows at this compound face's rates, though it would soon cover the face, so such growth may be false. The precursor's carbon has no sink in the model's main runs, so any that stays shuts the face, and limits the growth by assumption. A lack of deposition by the precursor alone, or a window's upper end, is therefore no sign that it's stable. In the other limit, if its carbon can also become graphite with no barrier, which may be too easy, the precursor alone first goes on depositing at 600 °C in rev-vdW-DF2. Only bare C atoms and chains become graphite, so any other fragments can jam the face, and delay that by over 100 K. Near or below the simulated amounts of N* and Si*, DFT's layers rebuild the face or react, so their saturation is unsure, and a real face may go on reacting.", "rev-vdW-DF2": 0.0, "r²SCAN+rVV10": 0.0, "optB88-vdW": 0.0, "RPBE": 0.0}, {"member": "W(C6H6)2", "note": "The precursor's carbon has no sink in the model's main runs, so any that stays shuts the face, and limits the growth by assumption. A lack of deposition by the precursor alone, or a window's upper end, is therefore no sign that it's stable. In the other limit, if its carbon can also become graphite with no barrier, which may be too easy, the precursor alone first goes on depositing at 650 °C in rev-vdW-DF2. Only bare C atoms and chains become graphite, so any other fragments can jam the face, and delay that by over 100 K. Near or below the simulated amounts of Si*, DFT's layers rebuild the face or react, so their saturation is unsure, and a real face may go on reacting.", "rev-vdW-DF2": 0.0, "r²SCAN+rVV10": 0.0, "optB88-vdW": 0.0, "RPBE": 0.0}, {"member": "W(CH3)6", "note": "Any metal from the precursor by itself grows at this compound face's rates, though it would soon cover the face, so such growth may be false. The precursor's carbon has no sink in the model's main runs, so any that stays shuts the face, and limits the growth by assumption. A lack of deposition by the precursor alone, or a window's upper end, is therefore no sign that it's stable. In the other limit, if its carbon can also become graphite with no barrier, which may be too easy, the precursor alone first goes on depositing at 275 °C in rev-vdW-DF2. Only bare C atoms and chains become graphite, so any other fragments can jam the face, and delay that by over 100 K. Near or below the simulated amounts of CHC* and Si*, DFT's layers rebuild the face or react, so their saturation is unsure, and a real face may go on reacting.", "rev-vdW-DF2": 0.0, "r²SCAN+rVV10": 0.0, "optB88-vdW": 0.0, "RPBE": 0.0}, {"member": "W(CO)6", "note": "Any metal from the precursor by itself grows at this compound face's rates, though it would soon cover the face, so such growth may be false. The precursor's carbon has no sink in the model's main runs, so any that stays shuts the face, and limits the growth by assumption. A lack of deposition by the precursor alone, or a window's upper end, is therefore no sign that it's stable. In the other limit, if its carbon can also become graphite with no barrier, which may be too easy, the precursor alone first goes on depositing at 250 °C in rev-vdW-DF2. Only bare C atoms and chains become graphite, so any other fragments can jam the face, and delay that by over 100 K. Near or below the simulated amounts of Si*, DFT's layers rebuild the face or react, so their saturation is unsure, and a real face may go on reacting.", "rev-vdW-DF2": 0.0, "r²SCAN+rVV10": 0.0, "optB88-vdW": 0.0, "RPBE": 0.0}, {"member": "WBr5", "note": "With shared crowding, 0 K. Any metal from the precursor by itself grows at this compound face's rates, though it would soon cover the face, so such growth may be false. WBr4 (which is assumed to be as volatile as WCl4) leaves as fast as its vapour pressure in the model allows at 150 °C in rev-vdW-DF2; 200 °C in optB88-vdW. That rate is an upper bound, and the pressure can be several powers of ten off, so any etching, onset or end of growth there is unsure. Whether the film grows up to 400 °C in rev-vdW-DF2 is reversed if a metal atom can join or leave the film with one halogen, as at a kink. In rev-vdW-DF2 at 350 to 400 °C a dose converts or removes nearly all of the main solid in the one layer within reach, so with a deeper reach it might go on. Near or below the simulated amounts of Br*, Cl* and Si*, DFT's layers rebuild the face or react, so their saturation is unsure, and a real face may go on reacting.", "rev-vdW-DF2": 50.0, "r²SCAN+rVV10": 0.0, "optB88-vdW": 0.0, "RPBE": 0.0}, {"member": "WCl5", "note": "With shared crowding, 0 K. At 350 °C rev-vdW-DF2 favours solid WCl3 after WCl5, by 0.12 eV an atom. The model keeps such atoms on top, for another dose to remove, so a real film may be less pure, or that solid. WCl4 leaves as fast as its vapour pressure in the model allows at 125 to 150 °C in rev-vdW-DF2; 75 °C in r²SCAN+rVV10; 175 to 200 °C in optB88-vdW. That rate is an upper bound, and the pressure can be several powers of ten off, so any etching, onset or end of growth there is unsure. At 275 °C in rev-vdW-DF2; 300 °C in optB88-vdW the cycles don't settle, but swing, and their mean is given. Such swings need the model's uniform layer, and may not be real. Whether the film grows up to 400 °C in rev-vdW-DF2 is reversed if a metal atom can join or leave the film with one halogen, as at a kink. In rev-vdW-DF2 at 250 to 400 °C a dose converts or removes nearly all of the main solid in the one layer within reach, so with a deeper reach it might go on. Near or below the simulated amounts of Cl* and Si*, DFT's layers rebuild the face or react, so their saturation is unsure, and a real face may go on reacting.", "rev-vdW-DF2": 150.0, "r²SCAN+rVV10": 25.0, "optB88-vdW": 125.0, "RPBE": 0.0}, {"member": "WCl6", "note": "With shared crowding, 0 K. At 350 °C rev-vdW-DF2 favours solid WCl3 after WCl6, by 0.12 eV an atom. The model keeps such atoms on top, for another dose to remove, so a real film may be less pure, or that solid. Up to 400 °C the film is etched as WCl4 in only some functionals (325 to 400 °C in RPBE), so that may be their error. Whether the film grows up to 400 °C in rev-vdW-DF2 is reversed if a metal atom can join or leave the film with one halogen, as at a kink. In rev-vdW-DF2 at 250 to 400 °C a dose converts or removes nearly all of the main solid in the one layer within reach, so with a deeper reach it might go on. Near or below the simulated amounts of Cl* and Si*, DFT's layers rebuild the face or react, so their saturation is unsure, and a real face may go on reacting.", "rev-vdW-DF2": 125.0, "r²SCAN+rVV10": 0.0, "optB88-vdW": 100.0, "RPBE": 0.0}, {"member": "WF6", "note": "With shared crowding, 0 K. In rev-vdW-DF2 at 375 to 400 °C a dose converts or removes nearly all of the main solid in the one layer within reach, so with a deeper reach it might go on. Near or below the simulated amounts of Cl* and F*, DFT's layers rebuild the face or react, so their saturation is unsure, and a real face may go on reacting.", "rev-vdW-DF2": 25.0, "r²SCAN+rVV10": 0.0, "optB88-vdW": 0.0, "RPBE": 0.0}, {"member": "WO2Cl2", "note": "SiO leaves as fast as its vapour pressure in the model allows at 550 to 650 °C in rev-vdW-DF2; 550 to 650 °C in optB88-vdW; 425 to 500 °C in RPBE. That rate is an upper bound, and the pressure can be several powers of ten off, so any etching, onset or end of growth there is unsure. In rev-vdW-DF2 WO2Cl2's dose is over 10,000 times its vapour pressure at 50 °C, so it would probably just condense there. The model doesn't let it, so any growth there may be false. Near or below the simulated amounts of O* and Si*, DFT's layers rebuild the face or react, so their saturation is unsure, and a real face may go on reacting.", "rev-vdW-DF2": 0.0, "r²SCAN+rVV10": 0.0, "optB88-vdW": 0.0, "RPBE": 0.0}, {"member": "WOCl4", "note": "SiO or WOCl3 leaves as fast as its vapour pressure in the model allows at 550 to 625 °C in rev-vdW-DF2; 150 to 175 and 550 to 650 °C in optB88-vdW; 425 to 475 °C in RPBE. That rate is an upper bound, and the pressure can be several powers of ten off, so any etching, onset or end of growth there is unsure. Near or below the simulated amounts of O* and Si*, DFT's layers rebuild the face or react, so their saturation is unsure, and a real face may go on reacting.", "rev-vdW-DF2": 0.0, "r²SCAN+rVV10": 0.0, "optB88-vdW": 0.0, "RPBE": 0.0}, {"member": "WOF4", "note": "SiO leaves as fast as its vapour pressure in the model allows at 550 to 625 °C in rev-vdW-DF2; 550 to 650 °C in optB88-vdW. That rate is an upper bound, and the pressure can be several powers of ten off, so any etching, onset or end of growth there is unsure. Near or below the simulated amounts of Cl*, F*, O* and Si*, DFT's layers rebuild the face or react, so their saturation is unsure, and a real face may go on reacting.", "rev-vdW-DF2": 0.0, "r²SCAN+rVV10": 0.0, "optB88-vdW": 0.0, "RPBE": 0.0}], "agreement": {"margin": 25.0, "all methods but RPBE": {"on_each_member's_sign": {"agree": 0, "disagree": 0, "too_close_to_tell": 11}, "on_each_pair's_order": {"agree": 0, "disagree": 0, "too_close_to_tell": 55}}, "all methods": {"on_each_member's_sign": {"agree": 0, "disagree": 0, "too_close_to_tell": 11}, "on_each_pair's_order": {"agree": 0, "disagree": 0, "too_close_to_tell": 55}}, "r²SCAN+rVV10 against rev-vdW-DF2": {"on_each_member's_sign": {"agree": 0, "disagree": 0, "too_close_to_tell": 11}, "on_each_pair's_order": {"agree": 0, "disagree": 0, "too_close_to_tell": 55}, "mean_difference": -29.5, "mean_absolute_difference_as_percent_of_the_mean_size": 92.9, "mean_absolute_difference_in_changes_between_members_as_percent_of_their_mean_size": 91.4}, "optB88-vdW against rev-vdW-DF2": {"on_each_member's_sign": {"agree": 2, "disagree": 0, "too_close_to_tell": 9}, "on_each_pair's_order": {"agree": 18, "disagree": 0, "too_close_to_tell": 37}, "mean_difference": -11.4, "mean_absolute_difference_as_percent_of_the_mean_size": 35.7, "mean_absolute_difference_in_changes_between_members_as_percent_of_their_mean_size": 32.8}, "RPBE against rev-vdW-DF2": {"on_each_member's_sign": {"agree": 0, "disagree": 0, "too_close_to_tell": 11}, "on_each_pair's_order": {"agree": 0, "disagree": 0, "too_close_to_tell": 55}, "mean_difference": -31.8, "mean_absolute_difference_as_percent_of_the_mean_size": 100.0, "mean_absolute_difference_in_changes_between_members_as_percent_of_their_mean_size": 100.0}}}]}